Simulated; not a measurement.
{"reaction": "InCp + CH3C(O)OH → In(CH3C(O)O) + CpH", "what": "Protolysis in the gas: the CH3C(O)O of CH3C(O)OH takes the place of Cp on In, and that leaves with its H.", "abbreviations": {"CpH": "cyclopentadiene, C5H6", "Cp": "cyclopentadienyl, C5H5", "CH3C(O)O": "acetate"}, "about": "One reaction of two uncharged molecules in the gas. The first is a precursor for atomic layer or chemical vapour deposition, a fragment of one or the product of its earlier exchanges, and the other a co-reactant, etchant, by-product or radical that it may meet. Such reactions run where doses overlap, and are only analogues of those on a surface. The reaction was listed by rule, so the same pair may react faster in another way, and its molecules may never have been made. Each is taken as a monomer, though some, such as BH3 and many of Al's, dimerise. Formulas show which atoms are joined, and no multiple bonds.", "method": {"program": "PySCF 2.15.1, in Gaussian basis sets with density fitting. Elements beyond Kr have scalar-relativistic core potentials, and lighter ones no relativity.", "search": "The learned potential OrbMol-v2 searched each molecule's shapes, conformers and spins. It sought the path from random guesses with the bonds half made, and by drawing the free molecules together, and followed each saddle down on both sides. Isomers of one complex are taken to interconvert freely.", "structures": "The lowest few forms of each molecule and the lowest path's saddles were relaxed in ωB97X-D3(BJ), in def2-TZVP with def2-SVP on C and H. So were that path's intermediates, and the reactants' complex and the deepest one where the potential binds them by over 34 kJ/mol, in one whole spin. That functional also gave the harmonic vibrations (by finite differences), the dipoles, the Mayer bond orders and the Hirshfeld charges, whose free atoms are spherical, spin-restricted Hartree–Fock ones.", "energies": "Single points on those structures in def2-TZVPD, with no counterpoise correction. ωB97M-V is the main method, and each molecule has the spin that is lowest in it. Open shells are unrestricted, and so is a singlet saddle, pair's complex or molecule with a partly filled d shell, where ωB97X-D3(BJ) finds that lower. Those states were tested for stability only in that functional, from which the others start. The d⁰ molecules of Cr, Ru and Os were tested too, unless a doubt says otherwise, but are taken as open shells only where all four functionals prefer that by 8 kJ/mol or more, since exact exchange favours it. Other singlet molecules are restricted and untested. r²SCAN has no exact exchange, and usually puts barriers too low. Spin–orbit coupling is left out, but for the levels of free O, OH and halogen atoms, which are from separate first-order PBE0 runs in our DFT code.", "CCSD(T)": "On restricted Hartree–Fock orbitals with a frozen core, in def2-TZVPP, plus MP2's change on going to def2-QZVPP. It isn't extrapolated to a complete basis. Transition metals' outer s and p shells, and the d shells of Ga to Br and In to I, are correlated in these valence bases with no counterpoise correction, which overbinds their saddles and complexes (by up to 26 kJ/mol, or 39%, in a few tests in MP2).", "thermal_terms": "Ideal gases at 1 bar, of rigid rotors with unscaled harmonic vibrations, each in one conformer. The entropy of modes under about 100 cm⁻¹ is damped by Grimme's formula. All the methods share these terms.", "rates": "Transition-state theory from the free reactants over each saddle, with Eckart's tunnelling. That is in series with their meeting, as hard spheres 5 Å across, and with the products' parting, by detailed balance with such a meeting (or for a single product, with its falling apart at kT/h). They're forward rates, in the limit of high pressure, with any complex in a steady state. An error of 10 kJ/mol changes one eightfold at 300 °C. The shared entropies' error can be tenfold too, and isn't in the spread."}, "known_errors": ["Against measurements on small molecules, ωB97M-V missed three of our five marks. Its reaction enthalpies are off by 7 kJ/mol on average (8%) in 27 cases with no transition metal, which passed, and by 20 (24%) in 14 with one, which missed. Its 16 rates of abstraction are off threefold on average, which passed. Its 12 other rates are off twentyfold, and their changes between like cases by 106%, which missed. The worst are its only two of transition metals: Ti(NMe2)4 with NH3 is ten million times too slow, for no known reason, and Fe(CO)4 with H2, which changes spin, 20,000 times too fast. Its 20 activation energies are off by 7 kJ/mol (42%), which missed. In that order CCSD(T), which lacks that Ti case, is off by 6%, 16%, elevenfold, eightfold and 21%. Four more cases have no calculated rate. Nearly all the rates are of silanes and germanes, and none is of Mo, W, Ru, Rh or Ir, nor of an exchange between centres, a silylation, an addition to an oxo or a transfer of O.", "In 47 random cases with a rate, most of them small, a separate search from other random starts gave one over ten times higher in 1 (2%), by 300,000 times, and over ten times lower in 2.", "DFT refines only the potential's lowest saddle for a stage, unless that fails. "], "molecules": {"InCp": {"spin": "singlet", "reacting_bonds": ["In–C 2.59 Å, order 0.27; summed over that group's 5 donor atoms, 1.35"], "charges_e": ["In +0.23"], "dipole_D": 0.81, "symmetry_number": 5}, "CH3C(O)OH": {"spin": "singlet", "reacting_bonds": ["H–O 0.97 Å, order 0.95"], "dipole_D": 1.77, "symmetry_number": 1}, "In(CH3C(O)O)": {"spin": "singlet", "reacting_bonds": ["In–O 2.32 Å, order 0.37; summed over that group's 2 donor atoms, 0.74"], "charges_e": ["In +0.40"], "dipole_D": 0.45, "symmetry_number": 2}, "CpH": {"spin": "singlet", "reacting_bonds": ["H–C 1.11 Å, order 0.92"], "dipole_D": 0.49, "symmetry_number": 2}}, "reaction_enthalpy_at_298_K_kJ_mol": {"ωB97M-V": -0.5, "PW6B95-D3(BJ)": 7.7, "PBE0-D3(BJ)": 6.7, "r²SCAN-D4": 1.8, "CCSD(T)": 5.9, "range": "8.2 kJ/mol, of values near zero", "signs": "too near zero to tell"}, "of_which_zero_point_kJ_mol": -3.6, "reaction_entropy_at_298_K_J_mol_K": 13.8, "ωB97M-V_reaction_free_energy_at_1_bar_kJ_mol": {"100 °C": -5.4, "200 °C": -6.3, "300 °C": -7.1, "400 °C": -7.8}, "paths": [{"whole_spin": "singlet", "tries": 128, "path": "The lowest found. A lower one may exist.", "stages": [{"saddle_between": "the reactants' complex and the products' complex, by descents in DFT", "imaginary_mode_cm-1": "1456i", "enthalpy_over_the_free_reactants_at_298_K_kJ_mol": {"ωB97M-V": 53.4, "PW6B95-D3(BJ)": 52.0, "PBE0-D3(BJ)": 39.3, "r²SCAN-D4": 30.3, "CCSD(T)": 56.6, "range": "26.3 kJ/mol, 57% of their mean size", "signs": "agree"}, "of_which_zero_point_kJ_mol": -12.4, "entropy_at_298_K_J_mol_K": -149.1, "parting": ["In–C 2.87 Å, order 0.15; summed over that group's 5 donor atoms, 0.62", "H–O 1.26 Å, order 0.42"], "forming": ["In–O 2.37 Å, order 0.29; summed over that group's 2 donor atoms, 0.32", "H–C 1.40 Å, order 0.46"], "charge_on_the_first_reactants_atoms_e": 0.17, "structure_Å": "In 0.00 0.00 0.00; C 1.37 -2.37 0.87; H 2.38 -2.16 1.24; C 0.21 -2.37 1.63; H 0.13 -2.15 2.69; C -0.90 -2.75 0.77; H -1.94 -2.83 1.08; C -0.41 -2.96 -0.50; H -0.99 -3.27 -1.37; C 1.03 -2.68 -0.51; H 1.69 -3.34 -1.10; C 3.61 0.77 -2.61; H 4.15 1.51 -2.01; H 4.30 0.03 -3.05; H 3.10 1.28 -3.45; C 2.56 0.07 -1.78; O 2.20 0.57 -0.69; O 2.06 -1.00 -2.27; H 1.46 -1.70 -1.40"}]}], "rates": {"°C": [100, 200, 300, 400], "log10_rate_constant_cm3_per_molecule_and_s": {"ωB97M-V": [-21.1, -19.8, -18.8, -18.1], "PW6B95-D3(BJ)": [-21.0, -19.6, -18.7, -18.0], "PBE0-D3(BJ)": [-19.2, -18.2, -17.5, -17.0], "r²SCAN-D4": [-18.0, -17.2, -16.7, -16.3], "CCSD(T)": [-21.6, -20.1, -19.1, -18.4], "range": [3.6, 2.9, 2.4, 2.1]}, "ωB97M-V_log10_chance_per_collision": [-11.7, -10.3, -9.4, -8.8], "ωB97M-V_limited_at_300_°C_by": "a saddle", "ωB97M-V_tunnelling_factor_at_the_highest_saddle": [4.7, 2.5, 1.9, 1.6]}, "run_times": ["search over shapes, conformers and spins, with the learned potential OrbMol-v2, 4 runs (8 to 11 atoms): 20 to 36 s each on 4 vCPUs (AMD EPYC).", "ωB97X-D3(BJ) relaxations and vibrations, and single points in four functionals, in PySCF, 3 runs (8 to 11 atoms): 142 to 326 s each on 4 vCPUs (AMD EPYC).", "ωB97X-D3(BJ) relaxations and vibrations, and single points in four functionals, in PySCF (8 atoms): 107 s on 8 vCPUs (AMD EPYC).", "search for a reaction's path, with the learned potential OrbMol-v2, 2 runs (19 atoms): 524 to 538 s each on 16 vCPUs (AMD EPYC).", "ωB97X-D3(BJ) saddle search and vibrations, and single points in four functionals, in PySCF (19 atoms): 5,693 s on 8 vCPUs (AMD EPYC).", "CCSD(T) in a triple-zeta basis, and MP2 in that and a quadruple-zeta one, in PySCF (19 atoms): 7,812 s on 32 vCPUs (AMD EPYC).", "CCSD(T) in a triple-zeta basis, and MP2 in that and a quadruple-zeta one, in PySCF (11 atoms): 624 s on 16 vCPUs (Intel Xeon).", "CCSD(T) in a triple-zeta basis, and MP2 in that and a quadruple-zeta one, in PySCF, 3 runs (8 to 11 atoms): 94 to 904 s each on 8 vCPUs (AMD EPYC)."]}